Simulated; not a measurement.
{"property": "nucleation of a metal on a surface: a small cluster, flat against heaped", "metal": "Bi", "atoms": 6, "substrate": "bare InP(110)", "series": ["Bi clusters on bare InP(110), by the number of atoms", "Clusters of 6 atoms on bare InP(110), by the metal", "Clusters of 6 Bi atoms, by the substrate"], "slab": "The slab was cut from the bulk crystal, with 5 atomic layers and a bare, relaxed back. The lowest 2 are held. Its cell has 60 atoms.", "method": "Plane-wave PAW DFT, with a dipole correction, a 2×2 k-mesh shifted off Γ and 0.03 eV of Gaussian smearing, from which the energies are extrapolated to none. r²SCAN+rVV10 (cutoff 450 eV) chose the structures. PBEsol (420 eV) and rev-vdW-DF2 (420 eV) relaxed those again wherever they give a value, with no wider search. All are on r²SCAN+rVV10's lattice. HSE06+D3(BJ) (420 eV) gives single points on r²SCAN+rVV10's structures. In the DFT code each final energy had a search for lower electronic states with collinear spins, which doesn't try every magnetic order. There is no spin–orbit, zero-point or thermal term, and no vibrations were calculated. The free atom is in each method's lowest state, which needn't be the real atom's.", "search": "The learned potentials PET-MAD-S v1.6.0 and PET-OMat-S v1.0.0 (with D3) and a third one relaxed 570 random, grown and altered starts, and any that split or came within 4.3 Å of its periodic image was dropped. r²SCAN+rVV10 at 450 eV on a 1×1 k-mesh shifted off Γ began to relax 21 of their low structures, and went on with 4, of which 3 had the full settings. A potential also chose some of the relaxations' steps, but every structure here ends on DFT's own forces (at most 0.06 eV/Å, or 0.08 in the other relaxed methods).", "definitions": "A cluster is heaped if an atom sits on top of others, or stands over 1.2 Å above one and clearly further from the slab, so an upright one counts. Any other is called flat, and can be tilted, puckered or even three-dimensional. Either may be a saddle. One under which a bond of the slab has parted counts apart, as reacted. Reactions, alloying and defects weren't searched for. But for their difference, the energies are of the lower of flat and heaped, and a positive binding is a gain.", "known_errors": "This method missed our own marks against measurements. In r²SCAN+rVV10, dimers' binding on metals had a median error of 47% (0.09 eV; always guessing the measured median gives 34%), too strong in 6 of 14, with the right sign in 10 of 11 changes over 0.1 eV. Lone atoms' binding, nearly all on metals, had a median error of 26% (0.53 eV; always guessing the measured median gives 15%), too strong in 21 of 26, with the right sign in 48 of 62 changes over 0.1 eV. Whether the flat cluster of six is the lower gave the observed wetting in 50 of 59 pairs, and wrongly said 'wets' in 9 and 'does not wet' in 0, while guessing that metals alone are wetted gets 50. No nitride, silica or passivated face was among these. A search of twice the effort from another seed, on 25 random pairs of this sort, ended over 0.1 eV lower for 8 of 129 structures and as much higher for 1 (by at most 1.2 eV, or 11% of that one's binding against free atoms). It found 6 forms that the first hadn't, and missed 3. With a denser mesh (and a metal one layer thicker) or a wider sheet, the binding per atom of 12 clusters of four against free atoms moved by at most 0.09 eV (2%). Heaped less flat moved by at most 0.11 eV (10% of its mean size), but for one case whose new search missed the lowest heap, by 2.0 eV.", "doubts": ["Some of these results are doubtful; see the notes after them."], "note": "Its flat form's atoms differ in height by 0.8 Å, so that form isn't a level layer.", "energies_eV": {"heaped less flat, for the whole cluster (positive if flat is lower)": {"r²SCAN+rVV10": -0.34, "PBEsol": -0.32, "rev-vdW-DF2": -0.29, "HSE06+D3(BJ)": -0.37}, "binding per atom, against lone adatoms": {"r²SCAN+rVV10": 0.75, "PBEsol": 0.78, "rev-vdW-DF2": 0.72, "HSE06+D3(BJ)": 0.83}, "binding of the last atom, against a lone adatom": {"r²SCAN+rVV10": 1.17, "PBEsol": 1.22, "rev-vdW-DF2": 1.06}, "binding per atom, against free atoms": {"r²SCAN+rVV10": 2.61, "PBEsol": 2.92, "rev-vdW-DF2": 2.83, "HSE06+D3(BJ)": 2.9}, "binding against two clusters, of 4 and 2 atoms": {"r²SCAN+rVV10": 1.06, "PBEsol": 0.92, "rev-vdW-DF2": 0.95, "HSE06+D3(BJ)": 1.16}, "binding against two clusters, of 3 and 3 atoms": {"r²SCAN+rVV10": 1.66, "PBEsol": 1.74, "rev-vdW-DF2": 1.74}}, "agreement_on_the_sign": {"heaped less flat, for the whole cluster (positive if flat is lower)": "all 4 methods agree", "binding per atom, against lone adatoms": "all 4 methods agree"}, "structures_in_r²SCAN+rVV10": {"surface_cell_ang": [[12.49, 0.0], [0.0, 11.77]], "flat": {"shape": "planar", "raised_atoms": 0, "distances_between_neighbours_ang": [2.99, 3.03, 3.06, 3.08, 3.1], "each_atom's_nearest_in_the_slab_ang": ["P 2.69", "P 2.63", "In 2.89", "In 2.88", "P 2.72", "P 2.70"], "heights_over_the_clean_slab's_highest_atom_but_H_ang": [1.64, 2.12, 2.47, 2.34, 2.27, 1.68], "largest_move_of_a_slab_atom_but_H_ang": 0.91, "bader_charge_e": 0.47, "atoms'_Hirshfeld_moments_muB": [0.0, 0.0, 0.0, 0.0, 0.0, 0.0], "moment_of_the_cell_muB": 0.0, "highest_filled_and_lowest_empty_level_on_the_mesh_from_the_vacuum_eV": [-4.8, -3.37], "binding_within_the_cluster_lifted_off_and_frozen_eV": 7.99, "binding_of_that_frozen_cluster_to_the_slab_eV": 7.34, "distance_to_its_periodic_image_ang": 5.9, "atoms_from_its_middle_ang": ["Bi -3.59 3.61 -0.45", "Bi -0.82 2.35 0.03", "Bi -2.19 -0.41 0.38", "Bi 2.07 -0.76 0.25", "Bi -0.19 -2.72 0.18", "Bi 4.72 -2.07 -0.40"], "nearest_slab_atoms_ang": ["P -0.38 1.74 -2.49", "P -4.52 1.87 -2.27", "P 3.97 -3.84 -2.29", "P -0.49 -4.06 -2.17", "In 1.88 0.51 -2.33", "In -2.50 0.28 -2.41", "In -2.70 6.03 -2.20", "In 5.60 0.35 -2.17"]}, "heaped": {"shape": "three-dimensional", "raised_atoms": 1, "distances_between_neighbours_ang": [3.02, 3.03, 3.05, 3.05, 3.06, 3.07], "each_atom's_nearest_in_the_slab_ang": ["P 4.13", "P 2.59", "In 2.90", "P 2.68, In 3.03", "P 2.65", "In 2.86"], "heights_over_the_clean_slab's_highest_atom_but_H_ang": [3.58, 1.81, 2.41, 1.6, 2.17, 2.25], "largest_move_of_a_slab_atom_but_H_ang": 0.83, "bader_charge_e": 0.38, "atoms'_Hirshfeld_moments_muB": [0.0, 0.0, 0.0, 0.0, 0.0, 0.0], "moment_of_the_cell_muB": 0.0, "highest_filled_and_lowest_empty_level_on_the_mesh_from_the_vacuum_eV": [-4.94, -3.41], "binding_within_the_cluster_lifted_off_and_frozen_eV": 9.04, "binding_of_that_frozen_cluster_to_the_slab_eV": 6.63, "distance_to_its_periodic_image_ang": 5.5, "atoms_from_its_middle_ang": ["Bi -0.42 0.26 1.28", "Bi -0.47 2.75 -0.49", "Bi -2.73 -1.36 0.10", "Bi 2.53 3.37 -0.70", "Bi -0.60 -3.50 -0.13", "Bi 1.68 -1.52 -0.05"], "nearest_slab_atoms_ang": ["P -0.70 1.40 -2.68", "P -0.49 -4.63 -2.52", "P 3.26 1.58 -2.57", "In 1.32 -0.16 -2.55", "In -2.87 0.01 -2.45", "In 1.76 5.67 -2.52"]}}, "states_in_HSE06+D3(BJ)": {"flat": {"moment_of_the_cell_muB": 0.0, "highest_filled_and_lowest_empty_level_on_the_mesh_from_the_vacuum_eV": [-4.94, -3.18]}, "heaped": {"moment_of_the_cell_muB": 0.0, "highest_filled_and_lowest_empty_level_on_the_mesh_from_the_vacuum_eV": [-5.09, -3.21]}, "clean slab": {"band_edges_from_the_vacuum_on_a_2x2_mesh_through_Gamma_eV": [-5.6, -3.9]}, "D3's_part_of_heaped_less_flat_which_can_jump_with_coordination_eV": 0.05}, "lone_adatom": {"binding_against_the_free_atom_eV": {"r²SCAN+rVV10": 1.86, "PBEsol": 2.14, "rev-vdW-DF2": 2.11, "HSE06+D3(BJ)": 2.07}, "in_r²SCAN+rVV10": {"each_atom's_nearest_in_the_slab_ang": ["P 2.71"], "heights_over_the_clean_slab's_highest_atom_but_H_ang": [1.1], "largest_move_of_a_slab_atom_but_H_ang": 0.4, "bader_charge_e": 0.12, "atoms'_Hirshfeld_moments_muB": [0.6], "moment_of_the_cell_muB": 1.0, "highest_filled_and_lowest_empty_level_on_the_mesh_from_the_vacuum_eV": [-5.15, -4.25]}}, "free_atom's_unpaired_electrons": {"r²SCAN+rVV10": 3.0, "PBEsol": 3.0, "rev-vdW-DF2": 3.0, "HSE06+D3(BJ)": 3.0}, "clean_slab_in_r²SCAN+rVV10": {"band_edges_from_the_vacuum_on_a_2x2_mesh_through_Gamma_eV": [-5.41, -4.07]}, "other_runs": "Those of the lone adatom, the clean slab and the other references are in this pair's record of two atoms, and each smaller cluster's in its own.", "notes_on_the_results": {"doubts": ["Under the flat cluster of 5, a slab atom over 4.5 Å away moved by 0.4 Å, so its energy may include a change of the surface itself."]}, "run_times": ["relaxations with a learned potential, and not DFT, 5 runs (66 atoms): 1 to 22 s each on one shared H100.", "search for a cluster's structures on the learned potential PET-MAD-S v1.6.0 (66 atoms): 411 s on 8 vCPUs (AMD EPYC).", "search for a cluster's structures on the learned potential PET-OMat-S v1.0.0 (66 atoms): 316 s on 8 vCPUs (AMD EPYC).", "r²SCAN+rVV10 points of a first look at a cluster, in the DFT code, 11 runs (66 atoms): 10 to 24 s each on one H100.", "r²SCAN+rVV10 points of a first look at a cluster (first steps chosen on PET-OMat-S v1.0.0, corrected to them), in the DFT code, 7 runs (66 atoms): 17 to 34 s each on one H100.", "r²SCAN+rVV10 points of a first look at a cluster (first steps chosen on PET-MAD-S v1.6.0, corrected to them), in the DFT code, 3 runs (66 atoms): 17 to 18 s each on one H100.", "r²SCAN+rVV10 points that relax a cluster, in the DFT code, 3 runs (66 atoms): 8 to 11 s each on one H100.", "r²SCAN+rVV10 points that relax a cluster, with the search for lower states, in the DFT code, 2 runs (66 atoms): 16 to 17 s each on one H100.", "r²SCAN+rVV10 points that relax a cluster, with the search for lower states (first steps chosen on PET-MAD-S v1.6.0, corrected to them), in the DFT code (66 atoms): 22 s on one H100.", "PBEsol points that relax a cluster, with the search for lower states, in the DFT code (66 atoms): 12 s on one H100.", "rev-vdW-DF2 points that relax a cluster, with the search for lower states, in the DFT code (66 atoms): 19 s on one H100.", "HSE06+D3(BJ) single point of a cluster on its slab, with the search for lower states, in the DFT code, 2 runs (66 atoms): 31 to 37 s each on one H100.", "r²SCAN+rVV10 single points of a cluster lifted off its slab, with the search for lower states, in the DFT code, 2 runs (6 atoms): 13 to 16 s each on one H100.", "PBEsol points that relax a cluster, with the search for lower states (first steps chosen on PET-MAD-S v1.6.0, corrected to them), in the DFT code (66 atoms): 29 s on one H100.", "rev-vdW-DF2 points that relax a cluster, with the search for lower states (first steps chosen on PET-MAD-S v1.6.0, corrected to them), in the DFT code (66 atoms): 20 s on one H100."]}